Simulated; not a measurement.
{"formula": "YCrPoO6", "space_group": "P-31c", "property": "band gap", "method": {"name": "HSE06, without phonons or spin–orbit coupling, but for the values that name the coupling", "program": "dft", "known_error": "In our tests on 44 magnetic insulators of 3d metals, HSE06 missed the measured gap, mostly an edge of absorption, by 0.7 eV on average, and was usually too wide."}, "notes": ["Whether the gap is direct is judged in the zone of the magnetic cell, which is twice as large as the crystal's primitive cell and folds its bands.", "That is with the moments along c, and is only an estimate, since a magnet's band edges may be other states in the two methods.", "The remaining notes are on the crystal's structure and ground state.", "Nearly all the compounds of Po from which the hull is built are copies of like elements' compounds, so a missing competing phase is likelier than usual.", "r²SCAN can choose the wrong magnetic order, or give one to a crystal that really has none."], "caution": "The crystal's structure or ground state is in some doubt; see the notes after the results.", "structure": {"cell": {"a": 5.258, "c": 9.692}, "sites": [["Y", "2b", 0, 0, 0], ["Cr", "2c", "1/3", "2/3", 0.25], ["Po", "2d", "2/3", "1/3", 0.25], ["O", "12i", -0.0191, 0.3466, 0.6375]], "relaxed_in": "r²SCAN", "starting_structure": "a guess, made by putting other elements into another crystal's structure, with its cell estimated from like compounds, by learned potentials and a fit to DFT's volumes"}, "values": {"band_gap_eV": 1.95, "gap_type": "indirect", "least_direct_gap_eV": 2.04, "band_gap_with_spin_orbit_eV": 1.97}, "ground_state": {"method": "r²SCAN", "program": "dft", "energy_above_hull_meV_per_atom": 136, "band_gap_eV": 0.75, "band_gap_with_spin_orbit_eV": 0.77, "magnetic_order": "antiferromagnetic"}, "notes_on_the_results": {"notes": ["The gap with spin–orbit coupling is HSE06's, plus the 0.02 eV that the coupling adds to the gap in r²SCAN on this structure.", "The coupling changes the ground state's gap by at most a third, and on average narrows its direct gaps by under a third of the least one, so the bands are taken not to be inverted by it.", "The remaining notes are on the crystal's structure and ground state.", "A non-collinear magnetic order, of which none was calculated, is likely to be lower.", "The ground state's band edges weren't searched for again with spin–orbit coupling, so its gap with that may be too wide."]}, "run_times": {"this_property": ["HSE06 single point with band energies (36 atoms, 16 k-points, bands at 6 k-points, spin-polarised): 7.0 min on 16 vCPUs (Intel Xeon)."]}}